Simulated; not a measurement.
{"formula": "Ti10MnSb5", "space_group": "I422", "property": "Bader charges", "method": {"name": "r²SCAN, with Bader's analysis of the density", "program": "our DFT code", "known_error": "In our tests on over 100 crystals, our DFT code's and VASP's mean charges of an element differed by 0.01 e in the median, and by about 0.3 e at most, in perchlorates, where our DFT code's match a calculation with all the electrons."}, "notes": ["Sites are numbered by element in the order of the structure's list, and are given only where an element's atoms differ by 0.05 e or more.", "A Bader charge is not an oxidation state: in a salt it's usually smaller, and in an alloy it also counts how the atoms share the space.", "Our own script averages the atoms' charges, and gives any maximum of the density on a bond between two like atoms of a non-metal or metalloid to those atoms.", "Electrons between the atoms, as in an electride, count as an atom's unless the density has a maximum there.", "The values leave out spin–orbit coupling.", "The remaining notes are on the crystal's structure and ground state.", "r²SCAN can give a metal moments that are too large, or that the real one lacks, and can choose the wrong order."], "structure": {"cell": {"a": 10.487, "c": 5.268}, "sites": [["Ti", "4c", 0, 0.5, 0], ["Ti", "16k", 0.076, 0.2211, 0.7606], ["Mn", "2a", 0, 0, 0], ["Sb", "2b", 0, 0, 0.5], ["Sb", "8j", 0.3367, 0.8367, 0.25]], "relaxed_in": "r²SCAN", "starting_structure": "a guess, made by putting other elements into another crystal's structure, and relaxing or resizing it with learned potentials"}, "values": {"mean_charges_e": {"Ti": 0.96, "Mn": -1.02, "Sb": -1.71}, "charges_of_unlike_sites_e": {"Ti1": 0.83, "Ti2": 0.99}, "mean_basin_volumes_Å3": {"Ti": 12.9, "Mn": 18.9, "Sb": 28.4}}, "ground_state": {"method": "r²SCAN", "program": "our DFT code", "energy_above_hull_meV_per_atom": 0, "magnetic_order": "antiferromagnetic"}, "run_times": {"this_property": ["Our DFT code, r²SCAN single point with Bader charges (32 atoms, 160 k-points, spin-polarised): 2.5 min on 16 vCPUs (AMD EPYC)."]}}